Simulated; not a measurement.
{"formula": "Zr3Zn2In", "space_group": "P4/mmm", "property": "Bader charges", "method": {"name": "r²SCAN, with Bader's analysis of the density", "program": "our DFT code", "known_error": "In our tests on over 100 crystals, our DFT code's and VASP's mean charges of an element differed by 0.01 e in the median, and by about 0.3 e at most, in perchlorates, where our DFT code's match a calculation with all the electrons."}, "notes": ["Sites are numbered by element in the order of the structure's list, and are given only where an element's atoms differ by 0.05 e or more.", "A Bader charge is not an oxidation state: in a salt it's usually smaller, and in an alloy it also counts how the atoms share the space.", "Our own script averages the atoms' charges, and gives any maximum of the density on a bond between two like atoms of a non-metal or metalloid to those atoms.", "Electrons between the atoms, as in an electride, count as an atom's unless the density has a maximum there."], "values": {"mean_charges_e": {"Zr": 0.99, "Zn": -1.06, "In": -0.86}, "charges_of_unlike_sites_e": {"Zr1": 1.06, "Zr2": 0.96}, "mean_basin_volumes_Å3": {"Zr": 17.3, "Zn": 19.9, "In": 25.1}}, "structure": {"cell": {"a": 3.138, "c": 11.891}, "sites": [["Zr", "1a", 0, 0, 0], ["Zr", "2g", 0, 0, 0.3142], ["Zn", "2h", 0.5, 0.5, 0.1575], ["In", "1d", 0.5, 0.5, 0.5]], "relaxed_in": "r²SCAN", "starting_structure": "a guess, made by putting other elements into a known structure and scaling its cell"}, "ground_state": {"method": "r²SCAN", "program": "our DFT code", "energy_above_hull_meV_per_atom": 39, "magnetic_order": "none"}, "run_times": {"this_property": ["Our DFT code, r²SCAN single point with Bader charges (6 atoms, 726 k-points): 18 s on 4 vCPUs (Intel Xeon)."]}}